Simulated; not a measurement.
{"material": "P2₁2₁2₁ BaSiO₃(001) on P2₁2₁2 As₂SO₆(001)", "family": "junctions of semiconductors and insulators", "design": {"substrate": "As2SO6", "film": "BaSiO3", "fit": 1}, "method": "One abrupt interface between two stoichiometric slabs in vacuum, at 0 K, with the film strained to the substrate. Indices are on the axes of each space group's standard setting. Each crystal was relaxed beforehand in r²SCAN+rVV10 in VASP. The learned potential PET-MAD ranked its faces and endings, and with D3 chose the arrangement, and but for magnetic metals and some other magnets set the film's thinning and inner displacements and each slab's far face, which DFT holds as they are. r²SCAN+rVV10 in our DFT code (PAW, 480 eV, dipole correction) relaxed up to 6 Å on each side of the interface, and the same atoms of each slab alone, for up to three pairs of endings. The values are those of the pair with the highest work of separation less the cost of its two cuts, which is the potential's less what the bare slabs gain in DFT. Band edges are those of the unstrained bulk crystals in HSE06, plus any spin–orbit shift from r²SCAN in VASP, lined up by the atoms' potentials in each slab's middle, and followed to the interface along any field there.", "check_against_measurements": {"summary": "The valence offsets were compared with published measurements on 103 pairs, whatever face was measured, and the conduction offsets on 40, many of them derived from measured gaps. They were 0.91 and 0.93 eV off (root mean square). Half of the valence offsets were within 0.38 eV, but 19 missed by over 1 eV, and the worst by 3.9 eV. Sorted afterwards, those with a face that is said to be made neutral by a partly filled plane, or with a warning of a field, did no better than predicting no change, and those with a gap of over 6 eV were about 1.2 eV off. The work and the dipole are unchecked. About a fifth of the library was added after this comparison: most of its magnets, ordered alloys and semimetals, every crystal of over 24 atoms, and those with Pr, Nd or a noble gas.", "properties": {"valence offset": {"bar": "missed, with a mean error in a change of 0.92 eV, against a bar of 0.35 and 1.76 for predicting no change", "least_change_taken_as_resolved": "0.95 eV"}, "conduction offset": {"bar": "missed, with a mean error in a change of 0.70 eV, against a bar of 0.35 and 1.42 for predicting no change", "least_change_taken_as_resolved": "0.95 eV"}}}, "warnings": ["Nothing tests how far the two crystals would react in time, or whether this interface could be grown. Other faces, endings or oxygen contents can give very different values."], "substrate": {"formula": "As2SO6", "space_group": "P2_12_12", "lattice_lengths_A": [4.614, 11.477, 4.665], "face": "(001)", "cells_in_the_ending": 1, "outer_planes_before_relaxing": "O₂, As₂S at 0.8 Å, O₂ at 1.1 Å, O₄ at 1.7 Å", "on_the_relaxed_bare_face": "each element's outermost atom lies at a depth of 0.0 Å for O, 0.8 Å for S and 0.8 Å for As", "hse06_gap_eV": 5.72, "r2scan_rvv10_gap_without_spin_orbit_coupling_eV": 4.84, "spin_orbit_coupling_included": true, "bare_ionisation_energy_eV": 7.86, "bare_electron_affinity_eV": 2.14}, "film": {"formula": "BaSiO3", "space_group": "P2_12_12_1", "lattice_lengths_A": [4.569, 5.577, 12.419], "face": "(001)", "cells_in_the_ending": 1, "outer_planes_before_relaxing": "O, Ba at 0.3 Å, SiO at 1.0 Å, O at 1.5 Å", "on_the_relaxed_bare_face": "each element's outermost atom lies at a depth of 0.0 Å for O, 0.3 Å for Ba and 1.0 Å for Si", "note": "The lattice lengths are the unstrained crystal's, and the bare levels the strained film's.", "hse06_gap_eV": 6.46, "r2scan_rvv10_gap_without_spin_orbit_coupling_eV": 5.34, "spin_orbit_coupling_included": true, "bare_ionisation_energy_eV": 6.46, "bare_electron_affinity_eV": 0.01}, "fit": "2 cells of BaSiO₃(001) on 1 of As₂SO₆(001), with [100] along [100], in 53.0 Å² and 132 atoms; the film is strained by +2.9% and +1.0% in the plane and −1.3% along its normal", "values": {"valence_offset_eV": 0.05, "conduction_offset_eV": 0.79, "work_of_separation_J_per_m2": 0.42, "shortest_distance_across_A": 2.17, "interface_dipole_eV": -1.35, "alignment": "between types I and II, as the two valence edges are nearly level"}, "standard_errors": {}, "definitions": {"valence_offset_eV": "The film's valence edge less the substrate's.", "conduction_offset_eV": "The film's conduction edge less the substrate's.", "work_of_separation_J_per_m2": "The energy to part the interface into two relaxed slabs, with the film still strained.", "shortest_distance_across_A": "The shortest distance between an atom of the substrate and one of the film.", "interface_dipole_eV": "How far joining raises the film's levels against the substrate's, from where a common vacuum level puts them."}, "search": ["the learned potential PET-MAD, with D3's dispersion, relaxed 32 placings, and has a work of separation of 0.46 J/m² for this one", "As₂SO₆ ends, before relaxing and in one cell of its face, in O₂, As₂S at 0.8 Å, O₂ at 1.1 Å, O₄ at 1.7 Å", "BaSiO₃ ends, before relaxing and in one cell of its face, in O, Ba at 0.3 Å, SiO at 1.0 Å, O at 1.5 Å", "BaSiO₃ is chiral, and the search may have laid it in either hand"], "other_endings": [], "bonding": "shortest distance across 2.17 Å (O–As, the film's atom first); contacts within 1.17 times their covalent radii and 0.7 Å of both atoms' shortest: Ba–O 7.6 per nm² at 2.73–3.18 Å, Ba–S 1.9 per nm² at 3.43 Å", "structure": {"cell_A": [[4.614, 0.0, 0.0], [0.0, 11.477, 0.0], [0.0, 0.0, 50.4]], "symbols": "O O S As As O O O O O O O O As As S O O O O S As As O O O O O O O O As As S O O O O S As As O O O O O O O O As As S O O O O S As As O O O O O O O O As As S O O O Ba O Si O O Si O Ba O O Ba O Si O O Si O Ba O O Ba O Si O O Si O Ba O O Ba O Si O O Si O Ba O O Ba O Si O O Si O Ba O O Ba O Si O O Si O Ba O", "substrate_atoms": 72, "positions_from_the_learned_potential_A": [[2.85, 4.64, 7.53], [1.69, 6.8, 7.52], [2.29, 5.74, 8.28], [3.34, 2.29, 8.31], [1.27, 9.22, 8.31], [0.4, 2.79, 8.58], [4.21, 8.74, 8.58], [3.41, 6.27, 9.19], [1.24, 5.24, 9.28], [1.09, 10.94, 9.16], [3.56, 0.54, 9.14], [2.7, 2.99, 9.82], [1.91, 8.48, 9.8], [1.04, 3.54, 10.09], [3.58, 7.93, 10.06], [0.0, 0.01, 10.09], [0.57, 1.08, 10.88], [4.02, 10.43, 10.88], [2.89, 4.67, 12.19], [1.73, 6.8, 12.19], [2.31, 5.74, 12.97], [3.38, 2.21, 13.04], [1.23, 9.27, 13.04], [0.43, 2.75, 13.32], [4.18, 8.73, 13.32], [3.38, 6.26, 13.91], [1.23, 5.21, 13.91], [1.08, 10.95, 13.94], [3.54, 0.53, 13.94], [2.74, 2.99, 14.53], [1.87, 8.48, 14.53], [1.08, 3.53, 14.81], [3.54, 7.95, 14.81], [0.0, 0.0, 14.87], [0.58, 1.07, 15.65], [4.04, 10.41, 15.65], [2.88, 4.67, 16.86], [1.73, 6.81, 16.86], [2.31, 5.74, 17.63], [3.38, 2.21, 17.7], [1.23, 9.27, 17.7], [0.43, 2.75, 17.98], [4.18, 8.73, 17.98], [3.38, 6.26, 18.57], [1.23, 5.21, 18.57], [1.08, 10.95, 18.6], [3.54, 0.53, 18.6], [2.74, 2.99, 19.19], [1.87, 8.48, 19.19], [1.08, 3.53, 19.47], [3.54, 7.95, 19.47], [0.0, 0.0, 19.54], [0.58, 1.08, 20.31], [4.04, 10.4, 20.3], [2.9, 4.79, 22.3], [1.68, 6.8, 22.18], [2.25, 5.82, 23.13], [3.39, 2.72, 22.5], [1.3, 8.95, 22.36], [0.44, 2.95, 22.94], [4.23, 8.61, 22.75], [3.36, 6.44, 23.97], [1.27, 5.33, 24.09], [1.03, 10.94, 22.86], [3.56, 0.64, 22.92], [2.78, 2.84, 24.19], [1.92, 8.74, 24.03], [1.11, 2.9, 24.73], [3.58, 8.31, 24.43], [4.6, 0.02, 23.72], [0.68, 0.99, 24.67], [4.01, 10.54, 24.67], [4.49, 3.64, 42.88], [2.27, 5.16, 42.61], [4.5, 6.63, 42.19], [0.18, 2.44, 41.88], [1.82, 2.5, 41.51], [4.13, 2.77, 40.37], [2.51, 2.95, 40.06], [2.23, 4.53, 39.85], [4.59, 5.94, 39.23], [2.15, 1.93, 38.88], [4.43, 4.79, 36.89], [2.03, 3.05, 36.56], [4.41, 1.65, 36.01], [4.11, 5.84, 35.73], [2.48, 5.73, 35.37], [0.17, 5.39, 34.27], [1.8, 5.28, 33.92], [2.11, 3.73, 33.63], [4.34, 2.32, 33.08], [2.12, 6.33, 32.75], [4.42, 3.43, 30.74], [2.27, 5.19, 30.39], [4.52, 6.54, 29.88], [0.15, 2.37, 29.59], [1.76, 2.54, 29.21], [4.06, 2.74, 28.12], [2.45, 3.0, 27.76], [2.25, 4.58, 27.55], [0.07, 5.95, 26.73], [2.0, 2.0, 26.6], [4.49, 9.38, 42.88], [2.27, 10.9, 42.61], [4.5, 0.89, 42.19], [0.18, 8.18, 41.88], [1.82, 8.24, 41.51], [4.13, 8.51, 40.37], [2.51, 8.69, 40.06], [2.23, 10.27, 39.85], [4.59, 0.2, 39.23], [2.15, 7.67, 38.88], [4.43, 10.53, 36.89], [2.03, 8.79, 36.56], [4.41, 7.38, 36.01], [4.11, 0.1, 35.73], [2.48, 11.47, 35.37], [0.17, 11.13, 34.27], [1.8, 11.02, 33.92], [2.11, 9.47, 33.63], [4.34, 8.06, 33.08], [2.12, 0.59, 32.75], [4.52, 9.16, 30.74], [2.28, 10.84, 30.48], [4.52, 0.81, 29.9], [0.23, 8.08, 29.6], [1.87, 8.18, 29.28], [4.18, 8.54, 28.14], [2.54, 8.65, 27.81], [2.24, 10.23, 27.67], [0.0, 0.05, 27.16], [2.21, 7.59, 26.67]], "relaxed_positions_A": [[2.85, 4.64, 7.53], [1.69, 6.8, 7.52], [2.29, 5.74, 8.28], [3.34, 2.29, 8.31], [1.27, 9.22, 8.31], [0.4, 2.79, 8.58], [4.21, 8.74, 8.58], [3.41, 6.27, 9.19], [1.24, 5.24, 9.28], [1.09, 10.94, 9.16], [3.56, 0.54, 9.14], [2.7, 2.99, 9.82], [1.91, 8.48, 9.8], [1.04, 3.54, 10.09], [3.58, 7.93, 10.06], [0.0, 0.01, 10.09], [0.57, 1.08, 10.88], [4.02, 10.43, 10.88], [2.89, 4.67, 12.19], [1.73, 6.8, 12.19], [2.31, 5.74, 12.97], [3.38, 2.21, 13.04], [1.23, 9.27, 13.04], [0.43, 2.75, 13.32], [4.18, 8.73, 13.32], [3.38, 6.26, 13.91], [1.23, 5.21, 13.91], [1.08, 10.95, 13.94], [3.54, 0.53, 13.94], [2.74, 2.99, 14.53], [1.87, 8.48, 14.53], [1.08, 3.53, 14.81], [3.54, 7.95, 14.81], [0.0, 0.0, 14.87], [0.58, 1.07, 15.65], [4.04, 10.41, 15.65], [2.88, 4.67, 16.86], [1.73, 6.81, 16.86], [2.31, 5.74, 17.63], [3.38, 2.21, 17.7], [1.23, 9.27, 17.7], [0.43, 2.75, 17.98], [4.18, 8.73, 17.98], [3.38, 6.26, 18.57], [1.23, 5.21, 18.57], [1.08, 10.95, 18.6], [3.54, 0.53, 18.6], [2.74, 2.99, 19.19], [1.87, 8.48, 19.19], [1.08, 3.53, 19.47], [3.54, 7.95, 19.47], [0.0, 0.0, 19.54], [0.58, 1.08, 20.3], [4.04, 10.39, 20.3], [2.85, 4.81, 22.19], [1.71, 6.86, 22.06], [2.23, 5.85, 23.01], [3.39, 2.71, 22.49], [1.3, 8.98, 22.32], [0.43, 2.95, 22.94], [4.23, 8.63, 22.7], [3.36, 6.44, 23.86], [1.23, 5.4, 23.96], [1.02, 10.96, 22.86], [3.53, 0.65, 22.94], [2.76, 2.87, 24.18], [1.93, 8.75, 23.98], [1.11, 2.9, 24.77], [3.58, 8.27, 24.36], [4.59, 0.03, 23.73], [0.66, 1.01, 24.68], [4.02, 10.53, 24.67], [4.48, 3.65, 42.83], [2.27, 5.18, 42.56], [4.5, 6.64, 42.14], [0.18, 2.46, 41.83], [1.82, 2.52, 41.46], [4.12, 2.79, 40.32], [2.5, 2.97, 40.01], [2.22, 4.54, 39.8], [4.58, 5.95, 39.18], [2.14, 1.95, 38.83], [4.42, 4.81, 36.84], [2.03, 3.07, 36.51], [4.41, 1.66, 35.97], [4.1, 5.85, 35.68], [2.47, 5.74, 35.32], [0.17, 5.4, 34.23], [1.79, 5.3, 33.87], [2.1, 3.75, 33.58], [4.34, 2.34, 33.04], [2.12, 6.35, 32.7], [4.43, 3.44, 30.67], [2.27, 5.18, 30.35], [4.53, 6.53, 29.84], [0.16, 2.36, 29.54], [1.77, 2.51, 29.16], [4.07, 2.71, 28.06], [2.47, 3.0, 27.72], [2.26, 4.57, 27.51], [0.07, 5.94, 26.71], [2.01, 2.01, 26.53], [4.48, 9.39, 42.83], [2.27, 10.91, 42.56], [4.5, 0.91, 42.14], [0.18, 8.19, 41.83], [1.82, 8.25, 41.46], [4.12, 8.53, 40.32], [2.5, 8.71, 40.01], [2.22, 10.28, 39.8], [4.58, 0.22, 39.18], [2.14, 7.69, 38.83], [4.42, 10.54, 36.84], [2.03, 8.81, 36.51], [4.41, 7.4, 35.97], [4.1, 0.12, 35.68], [2.47, 11.48, 35.32], [0.17, 11.14, 34.23], [1.79, 11.03, 33.87], [2.1, 9.49, 33.58], [4.34, 8.08, 33.04], [2.12, 0.61, 32.7], [4.53, 9.17, 30.68], [2.28, 10.83, 30.46], [4.52, 0.8, 29.87], [0.24, 8.07, 29.55], [1.88, 8.16, 29.23], [4.19, 8.51, 28.09], [2.55, 8.63, 27.77], [2.26, 10.21, 27.62], [0.01, 0.0, 27.16], [2.22, 7.57, 26.63]], "largest_force_eV_per_A": 0.099}, "notes_on_the_results": {"warnings": ["In the slab of BaSiO₃, the elements' potentials have shifted from the bulk's by amounts that differ by 0.26 eV, and their mean places its edges."]}, "run_times": ["structure search with the learned potential PET-MAD and D3 (132 atoms): 596 s on 16 vCPUs (AMD EPYC).", "r²SCAN+rVV10 potentials and edges of a bulk crystal in our DFT code, 2 runs (18 to 20 atoms): 10 to 14 s each on 16 vCPUs (AMD EPYC, Intel Xeon).", "HSE06 band edges of a bulk crystal in our DFT code, 2 runs (18 to 20 atoms): 12 to 16 s each on 16 vCPUs (AMD EPYC).", "r²SCAN+rVV10 relaxation of a slab in our DFT code, 3 runs (60 to 132 atoms): 39 to 632 s each on 16 vCPUs (AMD EPYC, Intel Xeon).", "r²SCAN+rVV10 single point of a slab in our DFT code, 3 runs (60 to 132 atoms): 28 to 126 s each on 16 vCPUs (AMD EPYC, Intel Xeon)."]}